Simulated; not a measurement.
{"series": "Pairs of S on a site of C with a defect on a site of Si in 4H-SiC, at the charge 0", "what_changes": "the partner", "about": "These values are gathered from the members' own records, and the series may have further members that aren't given here. A pair of members is compared in the methods that have both. The methods disagree on it if two put it in opposite orders, each by more than any stated margin, and it's otherwise too close to tell if one is within that margin. Signs are counted likewise. A percentage is null where the mean size is within the margin. Agreement between methods doesn't show that they're right.", "quantities": [{"quantity": "the relaxation volume, in Å³", "methods_and_checks": ["Plane-wave PAW DFT, from supercells' stresses, with each method on its own lattice. Against measurements, and as a share of their mean size, HSE06 missed the volumes of 12 dopants in Si, Ge, GaAs and diamond by 20% on average, the pressure shifts of 16 levels in Si, Ge, GaAs and InP by 19%, and the traceless dipoles of 6 defects in Si and diamond by 26%, with every clear sign right. Most of those levels' shifts are largely the band's own. No other host was checked, and so no oxide or nitride."], "members": [{"member": "B on a site of Si", "HSE06": 3.0, "DD-r²SCAN": 3.3, "r²SCAN": 3.3}, {"member": "Be on a site of Si", "HSE06": 6.6, "DD-r²SCAN": 6.8, "r²SCAN": 6.8, "HSEsol": 6.4}, {"member": "C on a site of Si", "HSE06": 1.4, "DD-r²SCAN": 1.7, "r²SCAN": 1.9}, {"member": "Ga on a site of Si", "HSE06": 14.0, "DD-r²SCAN": 14.0, "r²SCAN": 14.1}, {"member": "Mg on a site of Si", "HSE06": 15.4, "DD-r²SCAN": 15.5, "r²SCAN": 15.6}, {"member": "Ti on a site of Si", "HSE06": 15.4, "DD-r²SCAN": 15.7, "r²SCAN": 15.5}, {"member": "a vacancy of Si", "HSE06": 7.5, "DD-r²SCAN": 7.7, "r²SCAN": 7.8}, {"member": "vanadium on a site of Si", "HSE06": 14.3, "DD-r²SCAN": 14.6, "r²SCAN": 14.1}], "agreement": {"margin": 0.7, "all methods": {"on_each_member's_sign": {"agree": 8, "disagree": 0}, "on_each_pair's_order": {"agree": 26, "disagree": 0, "too_close_to_tell": 2}}, "DD-r²SCAN against HSE06": {"on_each_member's_sign": {"agree": 8, "disagree": 0}, "on_each_pair's_order": {"agree": 26, "disagree": 0, "too_close_to_tell": 2}, "mean_difference": 0.212, "mean_absolute_difference_as_percent_of_the_mean_size": 2.2, "mean_absolute_difference_in_changes_between_members_as_percent_of_their_mean_size": 1.8}, "r²SCAN against HSE06": {"on_each_member's_sign": {"agree": 8, "disagree": 0}, "on_each_pair's_order": {"agree": 26, "disagree": 0, "too_close_to_tell": 2}, "mean_difference": 0.187, "mean_absolute_difference_as_percent_of_the_mean_size": 2.4, "mean_absolute_difference_in_changes_between_members_as_percent_of_their_mean_size": 3.4}}}]}